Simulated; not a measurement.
{"material": "I4/mcm CuAl₂(110) on P4₂/mnm NiF₂(101)", "family": "metals on semiconductors and insulators", "design": {"substrate": "NiF2", "film": "CuAl2", "fit": 1}, "method": "One abrupt interface between two stoichiometric slabs in vacuum, at 0 K, with the film strained to the substrate. Indices are on the axes of each space group's standard setting. Each crystal was relaxed beforehand in r²SCAN+rVV10 in VASP. The learned potential PET-MAD ranked its faces and endings, and with D3 chose the arrangement, and but for magnetic metals and some other magnets set the film's thinning and inner displacements and each slab's far face, which DFT holds as they are. r²SCAN+rVV10 in our DFT code (PAW, 480 eV, dipole correction) relaxed up to 6 Å on each side of the interface, and the same atoms of each slab alone, for up to three pairs of endings. The values are those of the pair with the highest work of separation less the cost of its two cuts, which is the potential's less what the bare slabs gain in DFT. Band edges are those of the unstrained bulk crystals in HSE06, plus any spin–orbit shift from r²SCAN in VASP, lined up by the atoms' potentials in each slab's middle, and followed to the interface along any field there.", "check_against_measurements": {"summary": "The barriers were compared with published measurements on 249 pairs, whatever face was measured and with a pair's two barriers related by its measured gap, and were 0.45 eV off for electrons and 0.53 for holes (root mean square), with the largest misses on wide gaps. Their differences between two substrates under one metal beat predicting none, though for electrons only narrowly without the gaps of over 5 eV, but those between two metals on one substrate didn't: they were 0.44 eV off against 0.38, though 70% of those measured at 0.2 eV or more had the right sign. The works were compared with those of 62 pairs, mostly from liquid drops on ceramics or glass and then raised by 28% (the median by which the solid metals' calculated surface energies exceed their liquids' measured surface tensions), and were 0.76 J/m² too high on average, most of all on nitrides, SiC and diamond, and their differences were worse than predicting none (1.04 against 0.54 J/m²). The dipole is unchecked. Where two metals' barriers were calculated to differ by 0.65 eV or more, the measured difference was typically a third of that, so a ranking of metals is the calculation's, and may not hold in real contacts. The 25 electron barriers that were calculated at 0.6 eV or less, with 1.5 eV or more for holes, were 0.5 eV too low on average. About a fifth of the library was added after this comparison: most of its magnets, ordered alloys and semimetals, every crystal of over 24 atoms, and those with Pr, Nd or a noble gas. Eleven electron barriers with those metals, seven of them Cr's, were then 0.77 eV off, or 0.43 without Cr on BN, which was 2.2 eV too low. Three more were stopped unfinished.", "properties": {"electron barrier": {"bar": "missed, with an error in a change of substrate of 0.63 eV, against a bar of 0.40 and 1.31 for predicting no change", "least_change_taken_as_resolved": "0.65 eV"}, "hole barrier": {"bar": "missed, with an error in a change of substrate of 0.80 eV, against a bar of 0.40 and 1.71 for predicting no change", "least_change_taken_as_resolved": "0.8 eV"}}, "failed": {"a barrier's change between two metals on one substrate": "an error of 0.44 eV, against a bar of 0.40 and 0.38 for predicting no change", "work of separation": "an error in a change of 1.04 J/m², against a bar of 0.45 and 0.54 for predicting no change"}}, "known_limit": "Against measurements of liquid metals on crystals with a gap, this method's works of separation did worse than predicting no change. They are those of ideal, clean faces, and can be many times the measured ones, above all on diamond, SiC and nitrides.", "warnings": ["HSE06 can miss a magnet's gap by over 1 eV. It makes those of iron(III)'s and chromium(III)'s oxides too wide, and those of manganese(II)'s compounds too narrow.", "Nothing tests how far the two crystals would react in time, or whether this interface could be grown. Other faces, endings or oxygen contents can give very different values."], "substrate": {"formula": "NiF2", "space_group": "P4_2/mnm", "lattice_lengths_A": [4.618, 4.618, 3.058], "face": "(101)", "cells_in_the_ending": 1, "outer_planes_before_relaxing": "F₂, Ni₂ at 0.8 Å, F₂ at 1.5 Å, F₂ at 2.5 Å", "on_the_relaxed_bare_face": "each element's outermost atom lies at a depth of 0.0 Å for F and 0.8 Å for Ni", "space_group_note": "The group is that without the spins. The cell was relaxed in a magnetic order of lower symmetry.", "hse06_gap_eV": 5.99, "r2scan_rvv10_gap_without_spin_orbit_coupling_eV": 3.04, "spin_orbit_coupling_included": false, "bare_ionisation_energy_eV": 8.83, "bare_electron_affinity_eV": 2.84}, "film": {"formula": "CuAl2", "space_group": "I4/mcm", "lattice_lengths_A": [5.99, 5.99, 4.791], "face": "(110)", "cells_in_the_ending": 1, "outer_planes_before_relaxing": "Al₂, Al at 1.3 Å, Cu₂ at 2.1 Å, Al at 2.9 Å", "on_the_relaxed_bare_face": "each element's outermost atom lies at a depth of 0.0 Å for Al and 2.2 Å for Cu", "note": "The lattice lengths are the unstrained crystal's, and the bare levels the strained film's.", "bare_work_function_eV": 4.49}, "fit": "4 cells of CuAl₂(110) on 3 of NiF₂(101), with [001] along [010], in 76.7 Å² and 216 atoms; the film is strained by −1.9% and −3.6% in the plane and +2.1% along its normal", "values": {"electron_barrier_eV": 2.47, "hole_barrier_eV": 3.52, "work_of_separation_J_per_m2": 1.13, "shortest_distance_across_A": 1.83, "interface_dipole_eV": -0.82}, "standard_errors": {}, "definitions": {"electron_barrier_eV": "The substrate's conduction edge less the Fermi level.", "hole_barrier_eV": "The Fermi level less the substrate's valence edge.", "work_of_separation_J_per_m2": "The energy to part the interface into two relaxed slabs, with the film still strained.", "shortest_distance_across_A": "The shortest distance between an atom of the substrate and one of the film.", "interface_dipole_eV": "How far joining raises the film's levels against the substrate's, from where a common vacuum level puts them."}, "search": ["the learned potential PET-MAD, with D3's dispersion, relaxed 32 placings of 2 pairs of endings, and has a work of separation of 0.63 J/m² for this one", "NiF₂ ends, before relaxing and in one cell of its face, in F₂, Ni₂ at 0.8 Å, F₂ at 1.5 Å, F₂ at 2.5 Å", "CuAl₂ ends, before relaxing and in one cell of its face, in Al₂, Al at 1.3 Å, Cu₂ at 2.1 Å, Al at 2.9 Å", "the potential has no spin, and was given Mg in place of Ni"], "other_endings": ["in the same DFT with CuAl₂ ending in Al, Cu₂ at 0.8 Å, Al at 1.5 Å, Al₂ at 2.9 Å, which ranks 0.14 J/m² behind: electron barrier 2.55 eV, hole barrier 3.44 eV, dipole −1.03 eV and work of separation 0.99 J/m², with a bare work function of 4.35 eV for CuAl₂ and Al–F nearest across (its joined cell's furthest atom, of F, moved 0.28 Å)"], "bonding": "shortest distance across 1.83 Å (Al–F, the film's atom first); contacts within 1.17 times their covalent radii and 0.7 Å of both atoms' shortest: Al–F 5.2 per nm² at 1.83 Å, Al–Ni 5.2 per nm² at 2.72–2.76 Å", "magnetism": ["bulk NiF₂ is antiferromagnetic, with 1.7 µB on Ni, which came lowest from 7 collinear starts in VASP's r²SCAN before it was relaxed, by 14 meV for each magnetic atom; longer and non-collinear orders weren't tried, and the real crystal's may differ", "in our DFT code's spheres, which differ from VASP's, its magnetic atoms nearest the interface have 1.5 to 1.6 µB on Ni, against 1.7 µB on Ni at the bare face; inside the slab they have 1.7 µB on Ni", "NiF₂'s cells are counted as magnetic ones, and its slab's moments needn't cancel", "with spins started as in the bulk, the joined cell has 0.0 µB, and its parts 0.0"], "moments_of_the_structures_atoms_bohr_magnetons": [-0.0, 0.0, 1.66, -1.66, -0.03, 0.03, -0.05, 0.05, 1.69, -1.69, -0.04, 0.04, -0.04, 0.04, 1.7, -1.7, -0.04, 0.04, -0.04, 0.04, 1.7, -1.7, -0.04, 0.04, -0.04, 0.04, 1.7, -1.7, -0.04, 0.04, -0.04, 0.04, 1.7, -1.7, -0.04, 0.04, -0.03, 0.04, 1.7, -1.7, -0.02, 0.04, -0.03, 0.04, 1.57, -1.5, -0.0, 0.0, -0.0, 0.0, 1.66, -1.66, -0.03, 0.03, -0.05, 0.05, 1.69, -1.69, -0.04, 0.04, -0.04, 0.04, 1.7, -1.7, -0.04, 0.04, -0.04, 0.04, 1.7, -1.7, -0.04, 0.04, -0.04, 0.04, 1.7, -1.7, -0.04, 0.04, -0.04, 0.04, 1.7, -1.7, -0.04, 0.04, -0.03, 0.03, 1.7, -1.7, -0.04, 0.02, -0.04, 0.02, 1.49, -1.57, 0.0, 0.0, -0.0, 0.0, 1.66, -1.66, -0.03, 0.03, -0.05, 0.05, 1.69, -1.69, -0.04, 0.04, -0.04, 0.04, 1.7, -1.7, -0.04, 0.04, -0.04, 0.04, 1.7, -1.7, -0.04, 0.04, -0.04, 0.04, 1.7, -1.7, -0.04, 0.04, -0.04, 0.04, 1.7, -1.7, -0.04, 0.04, -0.04, 0.03, 1.7, -1.7, -0.02, 0.02, -0.02, 0.03, 1.5, -1.49, -0.0, -0.0, -0.0, -0.0, -0.0, -0.0, 0.0, 0.0, 0.0, -0.0, 0.0, 0.0, 0.0, -0.0, 0.0, 0.01, 0.0, -0.0, -0.0, -0.0, 0.0, 0.0, 0.0, 0.0, -0.0, -0.0, -0.0, -0.0, -0.0, -0.0, -0.0, 0.0, -0.0, -0.0, -0.01, 0.0, 0.0, 0.0, 0.0, 0.0, 0.0, -0.0, 0.0, 0.0, 0.0, -0.0, -0.0, -0.0, -0.0, -0.0, -0.0, -0.01, -0.01, 0.0, -0.0, -0.0, -0.0, -0.0, -0.0, 0.0, -0.0, -0.0, -0.0, 0.0, 0.0, 0.0, 0.0, 0.0, 0.0, 0.01, 0.01, -0.0, 0.0, 0.0], "structure": {"cell_A": [[4.618, 0.0, 0.0], [0.0, 16.617, 0.0], [0.0, 0.0, 46.08]], "symbols": "F F Ni Ni F F F F Ni Ni F F F F Ni Ni F F F F Ni Ni F F F F Ni Ni F F F F Ni Ni F F F F Ni Ni F F F F Ni Ni F F F F Ni Ni F F F F Ni Ni F F F F Ni Ni F F F F Ni Ni F F F F Ni Ni F F F F Ni Ni F F F F Ni Ni F F F F Ni Ni F F F F Ni Ni F F F F Ni Ni F F F F Ni Ni F F F F Ni Ni F F F F Ni Ni F F F F Ni Ni F F F F Ni Ni F F F F Ni Ni F F Al Cu Cu Al Al Al Al Cu Cu Al Al Al Al Cu Cu Al Al Al Al Cu Cu Al Al Al Al Cu Cu Al Al Al Al Cu Cu Al Al Al Al Cu Cu Al Al Al Al Cu Cu Al Al Al Al Cu Cu Al Al Al Al Cu Cu Al Al Al Al Cu Cu Al Al Al Al Cu Cu Al Al Al", "substrate_atoms": 144, "positions_from_the_learned_potential_A": [[1.37, 5.07, 6.77], [0.94, 2.3, 6.76], [0.13, 0.77, 7.54], [2.18, 3.54, 7.54], [3.22, 1.9, 8.2], [3.71, 4.67, 8.2], [1.39, 3.4, 9.33], [0.92, 0.63, 9.33], [4.59, 4.57, 10.03], [2.33, 1.8, 10.03], [3.22, 0.2, 10.79], [3.71, 2.97, 10.79], [1.4, 1.74, 11.79], [0.91, 4.5, 11.79], [4.62, 2.9, 12.56], [2.31, 0.13, 12.56], [3.22, 4.07, 13.33], [3.71, 1.3, 13.33], [1.4, 0.05, 14.34], [0.91, 2.82, 14.34], [4.62, 1.21, 15.11], [2.31, 3.98, 15.11], [3.22, 2.38, 15.88], [3.71, 5.15, 15.88], [1.4, 3.9, 16.89], [0.91, 1.13, 16.89], [0.0, 5.06, 17.66], [2.31, 2.29, 17.66], [3.22, 0.69, 18.43], [3.71, 3.46, 18.43], [1.4, 2.21, 19.44], [0.91, 4.98, 19.44], [0.0, 3.38, 20.21], [2.31, 0.61, 20.21], [3.23, 4.56, 21.0], [3.7, 1.78, 20.99], [1.4, 0.52, 22.01], [0.91, 3.3, 21.99], [0.01, 1.71, 22.72], [2.32, 4.46, 22.73], [3.21, 2.85, 23.49], [3.69, 0.11, 23.51], [1.38, 4.38, 24.49], [0.95, 1.59, 24.55], [0.02, 16.61, 25.2], [2.32, 2.81, 25.28], [3.35, 1.22, 26.07], [3.63, 4.0, 25.93], [1.37, 10.61, 6.77], [0.94, 7.84, 6.76], [0.13, 6.31, 7.54], [2.18, 9.08, 7.54], [3.22, 7.44, 8.2], [3.71, 10.21, 8.2], [1.39, 8.94, 9.33], [0.92, 6.17, 9.33], [4.59, 10.11, 10.03], [2.33, 7.34, 10.03], [3.22, 5.74, 10.79], [3.71, 8.51, 10.79], [1.4, 7.27, 11.79], [0.91, 10.04, 11.79], [4.62, 8.44, 12.56], [2.31, 5.67, 12.56], [3.22, 9.61, 13.33], [3.71, 6.84, 13.33], [1.4, 5.59, 14.34], [0.91, 8.36, 14.34], [4.62, 6.75, 15.11], [2.31, 9.52, 15.11], [3.22, 7.92, 15.88], [3.71, 10.69, 15.88], [1.4, 9.44, 16.89], [0.91, 6.67, 16.89], [4.62, 10.6, 17.66], [2.31, 7.83, 17.66], [3.22, 6.23, 18.43], [3.71, 9.0, 18.43], [1.4, 7.75, 19.44], [0.91, 10.52, 19.44], [4.62, 8.91, 20.21], [2.31, 6.15, 20.21], [3.23, 10.09, 20.99], [3.7, 7.32, 20.99], [1.4, 6.07, 22.0], [0.91, 8.83, 22.01], [4.61, 7.22, 22.73], [2.3, 10.02, 22.72], [3.23, 8.42, 23.51], [3.67, 5.67, 23.53], [1.36, 9.9, 24.55], [0.87, 7.15, 24.59], [4.59, 5.48, 25.28], [2.29, 8.3, 25.2], [3.25, 6.83, 26.08], [3.58, 9.53, 26.06], [1.37, 16.15, 6.77], [0.94, 13.38, 6.76], [0.13, 11.85, 7.54], [2.18, 14.62, 7.54], [3.22, 12.98, 8.2], [3.71, 15.75, 8.2], [1.39, 14.48, 9.33], [0.92, 11.71, 9.33], [4.59, 15.65, 10.03], [2.33, 12.88, 10.03], [3.22, 11.28, 10.79], [3.71, 14.05, 10.79], [1.4, 12.81, 11.79], [0.91, 15.58, 11.79], [4.62, 13.98, 12.56], [2.31, 11.21, 12.56], [3.22, 15.14, 13.33], [3.71, 12.38, 13.33], [1.4, 11.13, 14.34], [0.91, 13.89, 14.34], [4.62, 12.29, 15.11], [2.31, 15.06, 15.11], [3.22, 13.46, 15.88], [3.71, 16.23, 15.88], [1.4, 14.98, 16.89], [0.91, 12.21, 16.89], [4.62, 16.14, 17.66], [2.31, 13.37, 17.66], [3.22, 11.77, 18.43], [3.71, 14.54, 18.43], [1.4, 13.29, 19.44], [0.91, 16.06, 19.44], [4.62, 14.45, 20.21], [2.31, 11.68, 20.21], [3.23, 15.63, 20.99], [3.7, 12.86, 21.0], [1.39, 11.61, 21.98], [0.91, 14.37, 22.0], [4.61, 12.76, 22.73], [2.31, 15.53, 22.72], [3.26, 13.98, 23.53], [3.71, 11.16, 23.5], [1.43, 15.45, 24.58], [0.94, 12.69, 24.49], [4.61, 11.12, 25.28], [2.34, 13.79, 25.28], [3.3, 12.31, 25.93], [3.68, 15.14, 26.08], [1.16, 12.35, 39.32], [0.02, 10.27, 38.77], [2.32, 10.27, 38.77], [3.48, 12.35, 38.0], [1.17, 11.01, 36.64], [1.17, 13.68, 36.64], [3.48, 12.34, 35.3], [2.32, 10.27, 34.5], [0.02, 10.27, 34.5], [1.17, 12.34, 33.68], [3.49, 11.03, 32.35], [3.48, 13.67, 32.34], [1.17, 12.35, 30.95], [0.03, 10.25, 30.23], [2.34, 10.24, 30.22], [3.49, 12.34, 29.28], [1.21, 11.02, 28.16], [1.2, 13.67, 28.15], [1.16, 4.04, 39.32], [0.02, 1.96, 38.77], [2.32, 1.96, 38.77], [3.48, 4.04, 38.0], [1.17, 2.7, 36.64], [1.17, 5.37, 36.64], [3.48, 4.04, 35.3], [2.32, 1.96, 34.5], [0.02, 1.96, 34.5], [1.17, 4.04, 33.68], [3.47, 2.72, 32.35], [3.47, 5.36, 32.34], [1.16, 4.04, 30.95], [4.61, 1.93, 30.23], [2.3, 1.94, 30.22], [3.46, 4.03, 29.29], [1.12, 2.71, 28.16], [1.12, 5.35, 28.15], [3.47, 16.5, 39.32], [2.32, 14.42, 38.77], [0.01, 14.42, 38.77], [1.17, 16.5, 38.0], [3.48, 15.17, 36.64], [3.48, 1.22, 36.64], [1.17, 16.5, 35.3], [0.02, 14.42, 34.5], [2.32, 14.42, 34.5], [3.48, 16.5, 33.68], [1.17, 15.18, 32.37], [1.16, 1.2, 32.37], [3.46, 16.5, 31.01], [2.32, 14.44, 30.25], [0.02, 14.46, 30.18], [1.15, 16.5, 29.08], [3.46, 15.15, 28.0], [3.41, 1.24, 28.0], [3.47, 8.19, 39.32], [2.32, 6.11, 38.77], [0.01, 6.11, 38.77], [1.17, 8.19, 38.0], [3.48, 6.86, 36.64], [3.48, 9.53, 36.64], [1.17, 8.19, 35.3], [0.02, 6.11, 34.5], [2.32, 6.11, 34.5], [3.48, 8.19, 33.68], [1.17, 6.87, 32.37], [1.18, 9.51, 32.37], [3.49, 8.19, 31.01], [2.32, 6.15, 30.18], [0.01, 6.14, 30.25], [1.18, 8.2, 29.08], [3.5, 6.84, 28.0], [3.53, 9.55, 28.0]], "relaxed_positions_A": [[1.37, 5.07, 6.77], [0.94, 2.3, 6.76], [0.13, 0.77, 7.54], [2.18, 3.54, 7.54], [3.22, 1.9, 8.2], [3.71, 4.67, 8.2], [1.39, 3.4, 9.33], [0.92, 0.63, 9.33], [4.59, 4.57, 10.03], [2.33, 1.8, 10.03], [3.22, 0.2, 10.79], [3.71, 2.97, 10.79], [1.4, 1.74, 11.79], [0.91, 4.5, 11.79], [4.62, 2.9, 12.56], [2.31, 0.13, 12.56], [3.22, 4.07, 13.33], [3.71, 1.3, 13.33], [1.4, 0.05, 14.34], [0.91, 2.82, 14.34], [4.62, 1.21, 15.11], [2.31, 3.98, 15.11], [3.22, 2.38, 15.88], [3.71, 5.15, 15.88], [1.4, 3.9, 16.89], [0.91, 1.13, 16.89], [0.0, 5.06, 17.66], [2.31, 2.29, 17.66], [3.22, 0.69, 18.43], [3.71, 3.46, 18.43], [1.4, 2.21, 19.44], [0.91, 4.98, 19.44], [0.0, 3.38, 20.21], [2.31, 0.61, 20.21], [3.22, 4.55, 21.0], [3.71, 1.77, 20.99], [1.4, 0.52, 22.0], [0.92, 3.3, 21.99], [0.01, 1.71, 22.77], [2.32, 4.45, 22.8], [3.22, 2.85, 23.56], [3.74, 0.09, 23.54], [1.39, 4.39, 24.59], [0.97, 1.62, 24.55], [0.11, 16.64, 25.29], [2.26, 2.82, 25.43], [3.34, 1.21, 26.09], [3.66, 3.97, 26.09], [1.37, 10.61, 6.77], [0.94, 7.84, 6.76], [0.13, 6.31, 7.54], [2.18, 9.08, 7.54], [3.22, 7.44, 8.2], [3.71, 10.21, 8.2], [1.39, 8.94, 9.33], [0.92, 6.17, 9.33], [4.59, 10.11, 10.03], [2.33, 7.34, 10.03], [3.22, 5.74, 10.79], [3.71, 8.51, 10.79], [1.4, 7.27, 11.79], [0.91, 10.04, 11.79], [4.62, 8.44, 12.56], [2.31, 5.67, 12.56], [3.22, 9.61, 13.33], [3.71, 6.84, 13.33], [1.4, 5.59, 14.34], [0.91, 8.36, 14.34], [4.62, 6.75, 15.11], [2.31, 9.52, 15.11], [3.22, 7.92, 15.88], [3.71, 10.69, 15.88], [1.4, 9.44, 16.89], [0.91, 6.67, 16.89], [4.62, 10.6, 17.66], [2.31, 7.83, 17.66], [3.22, 6.23, 18.43], [3.71, 9.0, 18.43], [1.4, 7.75, 19.44], [0.91, 10.52, 19.44], [4.62, 8.91, 20.21], [2.31, 6.15, 20.21], [3.22, 10.08, 20.99], [3.71, 7.31, 20.99], [1.4, 6.06, 22.01], [0.9, 8.83, 22.01], [4.6, 7.22, 22.78], [2.31, 10.02, 22.77], [3.19, 8.39, 23.54], [3.69, 5.64, 23.57], [1.34, 9.92, 24.55], [0.83, 7.16, 24.62], [4.64, 5.51, 25.46], [2.2, 8.34, 25.29], [3.15, 6.77, 26.12], [3.59, 9.52, 26.09], [1.37, 16.15, 6.77], [0.94, 13.38, 6.76], [0.13, 11.85, 7.54], [2.18, 14.62, 7.54], [3.22, 12.98, 8.2], [3.71, 15.75, 8.2], [1.39, 14.48, 9.33], [0.92, 11.71, 9.33], [4.59, 15.65, 10.03], [2.33, 12.88, 10.03], [3.22, 11.28, 10.79], [3.71, 14.05, 10.79], [1.4, 12.81, 11.79], [0.91, 15.58, 11.79], [4.62, 13.98, 12.56], [2.31, 11.21, 12.56], [3.22, 15.14, 13.33], [3.71, 12.38, 13.33], [1.4, 11.13, 14.34], [0.91, 13.89, 14.34], [4.62, 12.29, 15.11], [2.31, 15.06, 15.11], [3.22, 13.46, 15.88], [3.71, 16.23, 15.88], [1.4, 14.98, 16.89], [0.91, 12.21, 16.89], [4.62, 16.14, 17.66], [2.31, 13.37, 17.66], [3.22, 11.77, 18.43], [3.71, 14.54, 18.43], [1.4, 13.29, 19.44], [0.91, 16.06, 19.44], [4.62, 14.45, 20.21], [2.31, 11.68, 20.21], [3.22, 15.62, 20.99], [3.71, 12.85, 20.99], [1.39, 11.61, 21.99], [0.91, 14.37, 22.01], [4.61, 12.76, 22.79], [2.33, 15.52, 22.78], [3.23, 13.94, 23.57], [3.71, 11.16, 23.57], [1.48, 15.46, 24.63], [0.93, 12.7, 24.59], [4.67, 11.13, 25.43], [2.29, 13.82, 25.46], [3.27, 12.28, 26.09], [3.79, 15.08, 26.12], [1.17, 12.35, 39.22], [0.02, 10.27, 38.67], [2.33, 10.28, 38.68], [3.48, 12.35, 37.9], [1.17, 11.02, 36.54], [1.17, 13.69, 36.54], [3.48, 12.35, 35.2], [2.33, 10.27, 34.4], [0.02, 10.27, 34.4], [1.17, 12.35, 33.58], [3.48, 11.02, 32.24], [3.5, 13.67, 32.24], [1.18, 12.35, 30.87], [0.02, 10.27, 30.11], [2.32, 10.25, 30.09], [3.49, 12.35, 29.17], [1.18, 11.04, 27.95], [1.24, 13.67, 27.96], [1.17, 4.04, 39.22], [0.02, 1.96, 38.67], [2.33, 1.97, 38.68], [3.48, 4.04, 37.9], [1.17, 2.71, 36.54], [1.17, 5.38, 36.54], [3.48, 4.04, 35.2], [2.33, 1.96, 34.4], [0.02, 1.96, 34.4], [1.17, 4.04, 33.58], [3.48, 2.72, 32.24], [3.46, 5.36, 32.24], [1.16, 4.04, 30.87], [4.63, 1.94, 30.09], [2.31, 1.96, 30.1], [3.46, 4.04, 29.17], [1.14, 2.74, 27.95], [1.09, 5.36, 27.95], [3.48, 16.51, 39.22], [2.33, 14.43, 38.67], [0.02, 14.43, 38.68], [1.17, 16.51, 37.9], [3.48, 15.17, 36.54], [3.48, 1.23, 36.54], [1.17, 16.5, 35.2], [0.02, 14.43, 34.4], [2.33, 14.43, 34.4], [3.48, 16.5, 33.58], [1.18, 15.18, 32.26], [1.17, 1.21, 32.26], [3.48, 16.51, 30.89], [2.34, 14.44, 30.14], [0.04, 14.46, 30.05], [1.17, 16.51, 28.96], [3.46, 15.18, 27.91], [3.43, 1.21, 27.92], [3.48, 8.2, 39.22], [2.33, 6.12, 38.67], [0.02, 6.12, 38.68], [1.17, 8.2, 37.9], [3.48, 6.86, 36.54], [3.48, 9.53, 36.54], [1.17, 8.2, 35.2], [0.02, 6.12, 34.4], [2.33, 6.12, 34.4], [3.48, 8.2, 33.58], [1.15, 6.87, 32.26], [1.17, 9.52, 32.26], [3.47, 8.2, 30.89], [2.29, 6.15, 30.04], [-0.01, 6.13, 30.14], [1.16, 8.21, 28.96], [3.49, 6.87, 27.91], [3.52, 9.52, 27.92]], "largest_force_eV_per_A": 0.076}, "run_times": ["structure search with the learned potential PET-MAD and D3 (216 atoms): 484 s on 16 vCPUs (Intel Xeon).", "r²SCAN+rVV10 potentials and edges of a bulk crystal in our DFT code (6 atoms): 6 s on 16 vCPUs (AMD EPYC).", "HSE06 band edges of a bulk crystal in our DFT code (6 atoms): 16 s on 16 vCPUs (Intel Xeon).", "r²SCAN+rVV10 relaxation of a slab in our DFT code, 2 runs (216 atoms): 1,923 to 3,664 s each on 60 vCPUs (AMD EPYC, Intel Xeon).", "r²SCAN+rVV10 single point of a slab in our DFT code, 3 runs (144 to 216 atoms): 306 to 467 s each on 60 vCPUs (AMD EPYC, Intel Xeon).", "r²SCAN+rVV10 relaxation of a slab in our DFT code, 3 runs (72 to 144 atoms): 61 to 754 s each on 16 vCPUs (AMD EPYC, Intel Xeon).", "r²SCAN+rVV10 single point of a slab in our DFT code, 2 runs (72 atoms): 59 to 193 s each on 16 vCPUs (AMD EPYC, Intel Xeon)."]}